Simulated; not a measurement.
{"material": "P4/mmm PdHg(110) on Pnma Sb₂Se₃(100)", "family": "metals on semiconductors and insulators", "design": {"substrate": "Sb2Se3", "film": "PdHg", "fit": 1}, "method": "One abrupt interface between two stoichiometric slabs in vacuum, at 0 K, with the film strained to the substrate. Indices are on the axes of each space group's standard setting. Each crystal was relaxed beforehand in r²SCAN+rVV10 in VASP. The learned potential PET-MAD ranked its faces and endings, and with D3 chose the arrangement, and but for magnetic metals and some other magnets set the film's thinning and inner displacements and each slab's far face, which DFT holds as they are. r²SCAN+rVV10 in our DFT code (PAW, 480 eV, dipole correction) relaxed up to 6 Å on each side of the interface, and the same atoms of each slab alone, for up to three pairs of endings. The values are those of the pair with the highest work of separation less the cost of its two cuts, which is the potential's less what the bare slabs gain in DFT. Band edges are those of the unstrained bulk crystals in HSE06, plus any spin–orbit shift from r²SCAN in VASP, lined up by the atoms' potentials in each slab's middle, and followed to the interface along any field there.", "check_against_measurements": {"summary": "The barriers were compared with published measurements on 249 pairs, whatever face was measured and with a pair's two barriers related by its measured gap, and were 0.45 eV off for electrons and 0.53 for holes (root mean square), with the largest misses on wide gaps. Their differences between two substrates under one metal beat predicting none, though for electrons only narrowly without the gaps of over 5 eV, but those between two metals on one substrate didn't: they were 0.44 eV off against 0.38, though 70% of those measured at 0.2 eV or more had the right sign. The works were compared with those of 62 pairs, mostly from liquid drops on ceramics or glass and then raised by 28% (the median by which the solid metals' calculated surface energies exceed their liquids' measured surface tensions), and were 0.76 J/m² too high on average, most of all on nitrides, SiC and diamond, and their differences were worse than predicting none (1.04 against 0.54 J/m²). The dipole is unchecked. Where two metals' barriers were calculated to differ by 0.65 eV or more, the measured difference was typically a third of that, so a ranking of metals is the calculation's, and may not hold in real contacts. The 25 electron barriers that were calculated at 0.6 eV or less, with 1.5 eV or more for holes, were 0.5 eV too low on average. About a fifth of the library was added after this comparison: most of its magnets, ordered alloys and semimetals, every crystal of over 24 atoms, and those with Pr, Nd or a noble gas. Eleven electron barriers with those metals, seven of them Cr's, were then 0.77 eV off, or 0.43 without Cr on BN, which was 2.2 eV too low. Three more were stopped unfinished.", "properties": {"electron barrier": {"bar": "missed, with an error in a change of substrate of 0.63 eV, against a bar of 0.40 and 1.31 for predicting no change", "least_change_taken_as_resolved": "0.65 eV"}, "hole barrier": {"bar": "missed, with an error in a change of substrate of 0.80 eV, against a bar of 0.40 and 1.71 for predicting no change", "least_change_taken_as_resolved": "0.8 eV"}}, "failed": {"a barrier's change between two metals on one substrate": "an error of 0.44 eV, against a bar of 0.40 and 0.38 for predicting no change", "work of separation": "an error in a change of 1.04 J/m², against a bar of 0.45 and 0.54 for predicting no change"}}, "known_limit": "Against measurements of liquid metals on crystals with a gap, this method's works of separation did worse than predicting no change. They are those of ideal, clean faces, and can be many times the measured ones, above all on diamond, SiC and nitrides.", "warnings": ["Nothing tests how far the two crystals would react in time, or whether this interface could be grown. Other faces, endings or oxygen contents can give very different values."], "substrate": {"formula": "Sb2Se3", "space_group": "Pnma", "lattice_lengths_A": [11.993, 3.991, 11.636], "face": "(100)", "cells_in_the_ending": 1, "outer_planes_before_relaxing": "Se, SbSe at 0.9 Å, SbSe at 2.0 Å, SbSe at 3.0 Å", "on_the_relaxed_bare_face": "each element's outermost atom lies at a depth of 0.0 Å for Se and 0.9 Å for Sb", "hse06_gap_eV": 1.34, "r2scan_rvv10_gap_without_spin_orbit_coupling_eV": 1.12, "spin_orbit_coupling_included": true, "bare_ionisation_energy_eV": 5.47, "bare_electron_affinity_eV": 4.13}, "film": {"formula": "PdHg", "space_group": "P4/mmm", "lattice_lengths_A": [3.03, 3.03, 3.791], "face": "(110)", "cells_in_the_ending": 1, "outer_planes_before_relaxing": "PdHg, PdHg at 2.1 Å", "on_the_relaxed_bare_face": "each element's outermost atom lies at a depth of 0.0 Å for Hg and 0.4 Å for Pd", "note": "The lattice lengths are the unstrained crystal's, and the bare levels the strained film's.", "bare_work_function_eV": 4.54}, "fit": "9 cells of PdHg(110) on 3 of Sb₂Se₃(100), with [1-1-3] along [010], in 139.3 Å² and 228 atoms; the film is strained by −0.2% and −4.5% in the plane and +3.3% along its normal", "values": {"electron_barrier_eV": 0.36, "hole_barrier_eV": 0.98, "work_of_separation_J_per_m2": 0.63, "shortest_distance_across_A": 2.46, "interface_dipole_eV": 0.05}, "standard_errors": {}, "definitions": {"electron_barrier_eV": "The substrate's conduction edge less the Fermi level.", "hole_barrier_eV": "The Fermi level less the substrate's valence edge.", "work_of_separation_J_per_m2": "The energy to part the interface into two relaxed slabs, with the film still strained.", "shortest_distance_across_A": "The shortest distance between an atom of the substrate and one of the film.", "interface_dipole_eV": "How far joining raises the film's levels against the substrate's, from where a common vacuum level puts them."}, "search": ["the learned potential PET-MAD, with D3's dispersion, relaxed 32 placings, and has a work of separation of 0.62 J/m² for this one", "Sb₂Se₃ ends, before relaxing and in one cell of its face, in Se, SbSe at 0.9 Å, SbSe at 2.0 Å, SbSe at 3.0 Å", "PdHg ends, before relaxing and in one cell of its face, in PdHg, PdHg at 2.1 Å", "PdHg's (110) is (100) on the fcc-like axes that are often used for it"], "other_endings": [], "bonding": "shortest distance across 2.46 Å (Pd–Se, the film's atom first); contacts within 1.17 times their covalent radii and 0.7 Å of both atoms' shortest: Pd–Se 3.6 per nm² at 2.46–2.75 Å, Pd–Sb 0.7 per nm² at 2.69 Å, Hg–Se 0.7 per nm² at 2.93 Å, Hg–Sb 1.4 per nm² at 3.09–3.11 Å", "structure": {"cell_A": [[-11.974, 0.0, 0.0], [-3.991, -11.636, 0.0], [0.0, 0.0, 50.4]], "symbols": "Se Sb Se Se Sb Sb Se Se Sb Se Se Sb Se Se Sb Sb Se Se Sb Se Se Sb Se Se Sb Sb Se Se Sb Se Se Sb Se Se Sb Sb Se Se Sb Se Se Sb Se Se Sb Sb Se Se Sb Se Se Sb Se Se Sb Sb Se Se Sb Se Se Sb Se Se Sb Sb Se Se Sb Se Se Sb Se Se Sb Sb Se Se Sb Se Se Sb Se Se Sb Sb Se Se Sb Se Se Sb Se Se Sb Sb Se Se Sb Se Se Sb Se Se Sb Sb Se Se Sb Se Se Sb Se Se Sb Sb Se Se Sb Se Pd Hg Pd Hg Pd Hg Pd Hg Pd Hg Pd Hg Pd Hg Pd Hg Pd Hg Pd Hg Pd Hg Pd Hg Pd Hg Pd Hg Pd Hg Pd Hg Pd Hg Pd Hg Pd Hg Pd Hg Pd Hg Pd Hg Pd Hg Pd Hg Pd Hg Pd Hg Pd Hg Pd Hg Pd Hg Pd Hg Pd Hg Pd Hg Pd Hg Pd Hg Pd Hg Pd Hg Pd Hg Pd Hg Pd Hg Pd Hg Pd Hg Pd Hg Pd Hg Pd Hg Pd Hg Pd Hg Pd Hg Pd Hg Pd Hg Pd Hg Pd Hg Pd Hg Pd Hg Pd Hg", "substrate_atoms": 120, "positions_from_the_learned_potential_A": [[-10.98, -9.42, 7.0], [-8.99, -11.11, 7.87], [-8.99, -6.36, 7.82], [-10.98, -1.55, 9.0], [-10.98, -7.59, 9.06], [-8.99, -3.76, 9.98], [-8.98, -10.14, 10.25], [-10.98, -5.22, 11.08], [-10.98, -0.42, 11.33], [-8.98, -2.25, 12.15], [-10.98, -8.07, 13.11], [-8.98, -6.26, 13.88], [-8.98, -11.0, 14.1], [-10.98, -4.33, 14.99], [-10.98, -9.64, 15.27], [-8.98, -2.0, 15.99], [-8.98, -7.3, 16.27], [-10.98, -0.63, 17.16], [-10.98, -5.38, 17.37], [-8.98, -3.57, 18.15], [-10.98, -9.39, 19.1], [-8.98, -11.2, 19.88], [-8.98, -6.45, 20.09], [-10.98, -1.49, 20.98], [-10.98, -7.81, 21.26], [-8.98, -3.82, 21.98], [-8.98, -10.15, 22.26], [-10.98, -5.18, 23.15], [-10.98, -0.44, 23.36], [-8.98, -2.25, 24.14], [-11.0, -8.11, 25.12], [-8.91, -6.1, 25.91], [-9.03, -10.94, 26.2], [-10.97, -4.42, 26.83], [-10.93, -9.45, 27.35], [-9.19, -1.47, 28.0], [-8.92, -7.4, 28.26], [-11.18, -0.38, 29.47], [-10.93, -5.51, 29.22], [-9.0, -3.89, 30.03], [-6.99, -9.42, 7.0], [-5.0, -11.11, 7.87], [-5.0, -6.36, 7.82], [-6.99, -1.55, 9.0], [-6.99, -7.59, 9.06], [-4.99, -3.76, 9.98], [-4.99, -10.14, 10.25], [-6.99, -5.22, 11.08], [-6.99, -0.42, 11.33], [-4.99, -2.25, 12.15], [-6.99, -8.07, 13.11], [-4.99, -6.26, 13.88], [-4.99, -11.0, 14.1], [-6.99, -4.33, 14.99], [-6.99, -9.64, 15.27], [-4.99, -2.0, 15.99], [-4.99, -7.3, 16.27], [-6.99, -0.63, 17.16], [-6.99, -5.38, 17.37], [-4.99, -3.57, 18.15], [-6.99, -9.39, 19.1], [-4.99, -11.2, 19.88], [-4.99, -6.45, 20.09], [-6.99, -1.49, 20.98], [-6.99, -7.81, 21.26], [-4.99, -3.82, 21.98], [-4.99, -10.15, 22.26], [-6.99, -5.18, 23.15], [-6.99, -0.44, 23.36], [-4.99, -2.25, 24.14], [-6.96, -8.05, 25.08], [-5.06, -6.08, 25.86], [-5.01, -10.98, 26.12], [-6.98, -4.43, 27.01], [-6.99, -9.48, 27.26], [-5.14, -1.75, 27.96], [-4.95, -7.34, 28.22], [-7.2, -0.62, 29.5], [-6.76, -5.61, 29.64], [-4.9, -3.5, 29.99], [-14.97, -9.42, 7.0], [-12.98, -11.11, 7.87], [-12.98, -6.36, 7.82], [-2.99, -1.55, 9.0], [-3.0, -7.59, 9.06], [-12.98, -3.76, 9.98], [-12.97, -10.14, 10.25], [-3.0, -5.22, 11.08], [-3.0, -0.42, 11.33], [-1.0, -2.25, 12.15], [-2.99, -8.07, 13.11], [-12.97, -6.26, 13.88], [-12.97, -11.0, 14.1], [-2.99, -4.33, 14.99], [-14.97, -9.64, 15.27], [-1.0, -2.0, 15.99], [-12.97, -7.3, 16.27], [-2.99, -0.63, 17.16], [-2.99, -5.38, 17.37], [-12.97, -3.57, 18.15], [-14.97, -9.39, 19.1], [-12.97, -11.2, 19.88], [-12.97, -6.45, 20.09], [-2.99, -1.49, 20.98], [-2.99, -7.81, 21.26], [-12.97, -3.82, 21.98], [-12.97, -10.15, 22.26], [-2.99, -5.18, 23.15], [-2.99, -0.44, 23.36], [-1.0, -2.25, 24.14], [-3.01, -8.1, 25.03], [-12.95, -6.27, 25.73], [-12.98, -11.04, 26.26], [-3.02, -4.25, 26.83], [-15.0, -9.42, 27.25], [-1.03, -1.55, 27.85], [-13.05, -7.37, 28.16], [-3.06, -0.54, 29.21], [-2.87, -5.4, 29.16], [-12.88, -3.66, 29.86], [-6.47, -8.28, 42.98], [-8.91, -9.58, 43.4], [-7.13, -10.22, 40.93], [-8.24, -7.64, 40.93], [-6.47, -8.29, 38.74], [-8.91, -9.58, 38.74], [-7.12, -10.23, 36.52], [-8.25, -7.64, 36.55], [-6.48, -8.28, 34.35], [-8.9, -9.56, 34.34], [-7.08, -10.16, 32.25], [-8.33, -7.71, 31.81], [-5.14, -4.4, 42.98], [-7.58, -5.7, 43.4], [-5.8, -6.34, 40.93], [-6.91, -3.76, 40.93], [-5.13, -4.41, 38.74], [-7.57, -5.7, 38.74], [-5.81, -6.36, 36.55], [-6.91, -3.76, 36.54], [-5.14, -4.44, 34.41], [-7.6, -5.74, 34.35], [-5.93, -6.39, 32.14], [-6.95, -3.69, 32.29], [-3.81, -0.52, 42.98], [-6.24, -1.82, 43.4], [-4.47, -2.47, 40.93], [-9.57, -11.52, 40.93], [-3.8, -0.53, 38.74], [-6.24, -1.82, 38.74], [-4.47, -2.46, 36.55], [-9.56, -11.51, 36.55], [-3.78, -0.52, 34.32], [-6.23, -1.76, 34.36], [-4.45, -2.47, 32.28], [-9.44, -11.46, 31.96], [-11.34, -10.87, 42.98], [-9.79, -0.53, 43.4], [-8.02, -1.17, 40.93], [-13.12, -10.22, 40.93], [-11.34, -10.87, 38.74], [-9.79, -0.53, 38.74], [-8.02, -1.16, 36.55], [-13.12, -10.23, 36.54], [-11.34, -10.86, 34.37], [-9.77, -0.47, 34.25], [-7.93, -1.03, 32.12], [-13.11, -10.15, 31.76], [-10.01, -6.99, 42.98], [-12.45, -8.28, 43.4], [-10.68, -8.93, 40.93], [-11.79, -6.35, 40.93], [-10.01, -6.99, 38.74], [-12.45, -8.29, 38.74], [-10.68, -8.93, 36.54], [-11.79, -6.35, 36.55], [-10.03, -6.98, 34.33], [-12.47, -8.31, 34.35], [-10.69, -8.97, 32.29], [-11.82, -6.43, 32.0], [-8.68, -3.11, 42.98], [-11.12, -4.4, 43.4], [-9.35, -5.05, 40.93], [-10.46, -2.47, 40.93], [-8.68, -3.11, 38.74], [-11.12, -4.41, 38.74], [-9.36, -5.04, 36.54], [-10.46, -2.45, 36.54], [-8.71, -3.06, 34.4], [-11.14, -4.41, 34.36], [-9.38, -5.1, 32.26], [-10.48, -2.37, 32.1], [-14.89, -9.57, 42.98], [-5.36, -10.87, 43.4], [-15.56, -11.52, 40.93], [-4.69, -8.93, 40.93], [-14.89, -9.58, 38.74], [-5.36, -10.87, 38.74], [-15.55, -11.51, 36.52], [-4.69, -8.95, 36.54], [-14.89, -9.6, 34.32], [-5.32, -10.84, 34.28], [-15.56, -11.41, 32.07], [-4.71, -8.88, 31.68], [-13.56, -5.7, 42.98], [-4.03, -6.99, 43.4], [-14.23, -7.64, 40.93], [-3.36, -5.05, 40.93], [-13.56, -5.7, 38.74], [-4.03, -6.99, 38.74], [-14.24, -7.65, 36.54], [-3.36, -5.07, 36.55], [-13.57, -5.72, 34.39], [-4.06, -7.06, 34.33], [-14.25, -7.7, 32.26], [-3.4, -5.17, 32.18], [-12.23, -1.82, 42.98], [-2.7, -3.11, 43.4], [-12.9, -3.76, 40.93], [-2.03, -1.17, 40.93], [-12.23, -1.82, 38.74], [-2.7, -3.11, 38.74], [-12.9, -3.75, 36.55], [-2.02, -1.16, 36.53], [-12.22, -1.79, 34.34], [-2.7, -3.11, 34.38], [-12.93, -3.77, 32.3], [-2.02, -1.14, 32.01]], "relaxed_positions_A": [[-10.98, -9.42, 7.0], [-8.99, -11.11, 7.87], [-8.99, -6.36, 7.82], [-10.98, -1.55, 9.0], [-10.98, -7.59, 9.06], [-8.99, -3.76, 9.98], [-8.98, -10.14, 10.25], [-10.98, -5.22, 11.08], [-10.98, -0.42, 11.33], [-8.98, -2.25, 12.15], [-10.98, -8.07, 13.11], [-8.98, -6.26, 13.88], [-8.98, -11.0, 14.1], [-10.98, -4.33, 14.99], [-10.98, -9.64, 15.27], [-8.98, -2.0, 15.99], [-8.98, -7.3, 16.27], [-10.98, -0.63, 17.16], [-10.98, -5.38, 17.37], [-8.98, -3.57, 18.15], [-10.98, -9.39, 19.1], [-8.98, -11.2, 19.88], [-8.98, -6.45, 20.09], [-10.98, -1.49, 20.98], [-10.98, -7.81, 21.26], [-8.98, -3.82, 21.98], [-8.98, -10.15, 22.26], [-10.98, -5.18, 23.15], [-10.98, -0.44, 23.36], [-8.98, -2.25, 24.14], [-11.03, -8.13, 25.08], [-8.9, -6.07, 25.9], [-9.02, -10.94, 26.17], [-11.0, -4.42, 26.79], [-10.9, -9.43, 27.32], [-9.2, -1.48, 28.02], [-8.98, -7.41, 28.23], [-11.2, -0.35, 29.49], [-10.94, -5.46, 29.19], [-9.0, -3.9, 30.08], [-6.99, -9.42, 7.0], [-5.0, -11.11, 7.87], [-5.0, -6.36, 7.82], [-6.99, -1.55, 9.0], [-6.99, -7.59, 9.06], [-4.99, -3.76, 9.98], [-4.99, -10.14, 10.25], [-6.99, -5.22, 11.08], [-6.99, -0.42, 11.33], [-4.99, -2.25, 12.15], [-6.99, -8.07, 13.11], [-4.99, -6.26, 13.88], [-4.99, -11.0, 14.1], [-6.99, -4.33, 14.99], [-6.99, -9.64, 15.27], [-4.99, -2.0, 15.99], [-4.99, -7.3, 16.27], [-6.99, -0.63, 17.16], [-6.99, -5.38, 17.37], [-4.99, -3.57, 18.15], [-6.99, -9.39, 19.1], [-4.99, -11.2, 19.88], [-4.99, -6.45, 20.09], [-6.99, -1.49, 20.98], [-6.99, -7.81, 21.26], [-4.99, -3.82, 21.98], [-4.99, -10.15, 22.26], [-6.99, -5.18, 23.15], [-6.99, -0.44, 23.36], [-4.99, -2.25, 24.14], [-6.97, -8.04, 25.07], [-5.11, -6.01, 25.89], [-5.03, -10.98, 26.09], [-7.01, -4.39, 26.93], [-7.0, -9.49, 27.22], [-5.2, -1.79, 27.99], [-4.97, -7.31, 28.23], [-7.21, -0.61, 29.55], [-6.72, -5.68, 29.73], [-4.94, -3.52, 30.02], [-14.97, -9.42, 7.0], [-12.98, -11.11, 7.87], [-12.98, -6.36, 7.82], [-2.99, -1.55, 9.0], [-3.0, -7.59, 9.06], [-12.98, -3.76, 9.98], [-12.97, -10.14, 10.25], [-3.0, -5.22, 11.08], [-3.0, -0.42, 11.33], [-1.0, -2.25, 12.15], [-2.99, -8.07, 13.11], [-12.97, -6.26, 13.88], [-12.97, -11.0, 14.1], [-2.99, -4.33, 14.99], [-14.97, -9.64, 15.27], [-1.0, -2.0, 15.99], [-12.97, -7.3, 16.27], [-2.99, -0.63, 17.16], [-2.99, -5.38, 17.37], [-12.97, -3.57, 18.15], [-14.97, -9.39, 19.1], [-12.97, -11.2, 19.88], [-12.97, -6.45, 20.09], [-2.99, -1.49, 20.98], [-2.99, -7.81, 21.26], [-12.97, -3.82, 21.98], [-12.97, -10.15, 22.26], [-2.99, -5.18, 23.15], [-2.99, -0.44, 23.36], [-1.0, -2.25, 24.14], [-3.02, -8.12, 25.01], [-12.98, -6.31, 25.71], [-13.01, -11.07, 26.26], [-3.04, -4.24, 26.81], [-15.0, -9.45, 27.22], [-1.05, -1.54, 27.88], [-13.06, -7.37, 28.14], [-3.1, -0.56, 29.22], [-2.89, -5.38, 29.15], [-12.9, -3.65, 29.88], [-6.46, -8.28, 42.99], [-8.9, -9.57, 43.41], [-7.12, -10.22, 40.94], [-8.23, -7.63, 40.94], [-6.46, -8.28, 38.75], [-8.9, -9.57, 38.75], [-7.12, -10.23, 36.52], [-8.24, -7.64, 36.59], [-6.46, -8.29, 34.43], [-8.88, -9.56, 34.35], [-7.06, -10.16, 32.32], [-8.31, -7.72, 31.84], [-5.13, -4.4, 42.99], [-7.57, -5.69, 43.41], [-5.79, -6.34, 40.94], [-6.9, -3.76, 40.94], [-5.13, -4.4, 38.75], [-7.57, -5.7, 38.75], [-5.8, -6.35, 36.55], [-6.91, -3.75, 36.57], [-5.13, -4.44, 34.45], [-7.58, -5.75, 34.38], [-5.91, -6.41, 32.19], [-6.93, -3.71, 32.33], [-3.8, -0.52, 42.99], [-6.24, -1.81, 43.41], [-4.46, -2.46, 40.94], [-9.56, -11.51, 40.94], [-3.79, -0.52, 38.75], [-6.23, -1.82, 38.75], [-4.46, -2.46, 36.54], [-9.55, -11.51, 36.57], [-3.77, -0.52, 34.37], [-6.23, -1.76, 34.37], [-4.44, -2.46, 32.32], [-9.44, -11.44, 31.97], [-11.34, -10.86, 42.99], [-9.78, -0.52, 43.41], [-8.01, -1.17, 40.94], [-13.11, -10.22, 40.94], [-11.33, -10.87, 38.75], [-9.78, -0.52, 38.75], [-8.01, -1.16, 36.54], [-13.11, -10.23, 36.57], [-11.33, -10.85, 34.41], [-9.77, -0.47, 34.27], [-7.93, -1.04, 32.17], [-13.1, -10.15, 31.8], [-10.01, -6.98, 42.99], [-12.44, -8.28, 43.41], [-10.67, -8.93, 40.94], [-11.78, -6.34, 40.94], [-10.0, -6.99, 38.75], [-12.44, -8.28, 38.75], [-10.68, -8.93, 36.53], [-11.79, -6.34, 36.58], [-10.02, -6.98, 34.39], [-12.46, -8.3, 34.36], [-10.68, -8.96, 32.34], [-11.82, -6.43, 32.01], [-8.67, -3.11, 42.99], [-11.11, -4.4, 43.41], [-9.34, -5.05, 40.94], [-10.45, -2.46, 40.94], [-8.67, -3.11, 38.75], [-11.11, -4.4, 38.75], [-9.35, -5.04, 36.54], [-10.45, -2.44, 36.56], [-8.69, -3.06, 34.43], [-11.13, -4.41, 34.36], [-9.35, -5.12, 32.32], [-10.46, -2.38, 32.12], [-14.88, -9.57, 42.99], [-5.35, -10.86, 43.41], [-15.55, -11.51, 40.94], [-4.68, -8.93, 40.94], [-14.88, -9.57, 38.75], [-5.35, -10.87, 38.75], [-15.54, -11.52, 36.51], [-4.68, -8.95, 36.58], [-14.88, -9.59, 34.39], [-5.3, -10.85, 34.3], [-15.54, -11.44, 32.1], [-4.68, -8.89, 31.73], [-13.55, -5.69, 42.99], [-4.02, -6.99, 43.41], [-14.22, -7.63, 40.94], [-3.35, -5.05, 40.94], [-13.55, -5.69, 38.75], [-4.02, -6.99, 38.75], [-14.22, -7.64, 36.54], [-3.36, -5.06, 36.58], [-13.57, -5.72, 34.43], [-4.06, -7.05, 34.35], [-14.24, -7.69, 32.31], [-3.39, -5.18, 32.2], [-12.22, -1.81, 42.99], [-2.69, -3.11, 43.41], [-12.89, -3.75, 40.94], [-2.02, -1.17, 40.94], [-12.22, -1.82, 38.75], [-2.69, -3.11, 38.75], [-12.89, -3.75, 36.54], [-2.01, -1.16, 36.56], [-12.2, -1.79, 34.38], [-2.69, -3.1, 34.39], [-12.92, -3.76, 32.34], [-2.02, -1.13, 32.02]], "largest_force_eV_per_A": 0.024}, "run_times": ["structure search with the learned potential PET-MAD and D3 (228 atoms): 453 s on 16 vCPUs (AMD EPYC).", "r²SCAN+rVV10 potentials and edges of a bulk crystal in our DFT code (20 atoms): 27 s on 16 vCPUs (AMD EPYC).", "HSE06 band edges of a bulk crystal in our DFT code (20 atoms): 43 s on 16 vCPUs (AMD EPYC).", "r²SCAN+rVV10 relaxation of a slab in our DFT code, 3 runs (108 to 228 atoms): 170 to 1,696 s each on 16 vCPUs (AMD EPYC).", "r²SCAN+rVV10 single point of a slab in our DFT code (228 atoms): 1,063 s on 60 vCPUs (Intel Xeon).", "r²SCAN+rVV10 single point of a slab in our DFT code, 2 runs (108 to 120 atoms): 283 to 315 s each on 16 vCPUs (AMD EPYC)."]}